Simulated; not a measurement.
{"property": "nucleation of a metal on a surface: a small cluster, flat against heaped", "metal": "Ir", "atoms": 4, "substrate": "α-cristobalite SiO₂(101) with 4.9 F per nm²", "series": ["Ir clusters on α-cristobalite SiO₂(101) with 4.9 F per nm², by the number of atoms", "Clusters of 4 atoms on α-cristobalite SiO₂(101) with 4.9 F per nm², by the metal", "Clusters of 4 Ir atoms, by the substrate"], "slab": "The slab was cut from the bulk crystal, with two sheets of tetrahedra. Its lowest layers are held at the bulk's places, and their cut bonds are capped with H. Its top was annealed with the learned potential PET-MAD-S 1.6, and r²SCAN+rVV10 then chose among several forms. Its cell has 104 atoms.", "method": "Plane-wave PAW DFT, with a dipole correction, a 2×2 k-mesh and 0.03 eV of Gaussian smearing, from which the energies are extrapolated to none. r²SCAN+rVV10 (cutoff 570 eV) chose the structures. PBEsol (510 eV) and rev-vdW-DF2 (510 eV) relaxed those again wherever they give a value, with no wider search. All are on r²SCAN+rVV10's lattice. HSE06+D3(BJ) (510 eV) gives single points on r²SCAN+rVV10's structures. In the DFT code each final energy had a search for lower electronic states with collinear spins, which doesn't try every magnetic order. There is no spin–orbit, zero-point or thermal term, and no vibrations were calculated. The free atom is in each method's lowest state, which needn't be the real atom's.", "search": "The learned potentials PET-MAD-S v1.6.0 and PET-OMat-S v1.0.0 (with D3) and a third one relaxed 562 random, grown and altered starts, some of them as deep as the lone adatom, and any that split or came within 4.3 Å of its periodic image was dropped. r²SCAN+rVV10 at 450 eV on a 1×1 k-mesh shifted off Γ began to relax 39 of their low structures, and went on with 10, of which 3 had the full settings. A potential also chose some of the relaxations' steps, but every structure here ends on DFT's own forces (at most 0.06 eV/Å, or 0.08 in the other relaxed methods).", "definitions": "A cluster is heaped if an atom sits on top of others, or stands over 1.2 Å above one and clearly further from the slab, so an upright one counts. Any other is called flat, and can be tilted, puckered or even three-dimensional. Either may be a saddle. One under which a bond of the slab has parted counts apart, as reacted. Reactions, alloying and defects weren't searched for. But for their difference, the energies are of the lower of flat and heaped, and a positive binding is a gain.", "known_errors": "This method missed our own marks against measurements. In r²SCAN+rVV10, dimers' binding on metals had a median error of 47% (0.09 eV; always guessing the measured median gives 34%), too strong in 6 of 14, with the right sign in 10 of 11 changes over 0.1 eV. Lone atoms' binding, nearly all on metals, had a median error of 26% (0.53 eV; always guessing the measured median gives 15%), too strong in 21 of 26, with the right sign in 48 of 62 changes over 0.1 eV. Whether the flat cluster of six is the lower gave the observed wetting in 50 of 59 pairs, and wrongly said 'wets' in 9 and 'does not wet' in 0, while guessing that metals alone are wetted gets 50. No nitride, silica or passivated face was among these. A search of twice the effort from another seed, on 25 random pairs of this sort, ended over 0.1 eV lower for 8 of 129 structures and as much higher for 1 (by at most 1.2 eV, or 11% of that one's binding against free atoms). It found 6 forms that the first hadn't, and missed 3. With a denser mesh (and a metal one layer thicker) or a wider sheet, the binding per atom of 12 clusters of four against free atoms moved by at most 0.09 eV (2%). Heaped less flat moved by at most 0.11 eV (10% of its mean size), but for one case whose new search missed the lowest heap, by 2.0 eV.", "doubts": ["Some of these results are doubtful; see the notes after them."], "note": "Its flat form's atoms differ in height by 0.9 Å, so that form isn't a level layer.", "energies_eV": {"heaped less flat, for the whole cluster (positive if flat is lower)": {"r²SCAN+rVV10": -1.4, "PBEsol": -1.86, "rev-vdW-DF2": -1.47, "HSE06+D3(BJ)": -1.16}, "binding per atom, against lone adatoms": {"r²SCAN+rVV10": 2.75, "PBEsol": 2.83, "HSE06+D3(BJ)": 2.55}, "binding of the last atom, against a lone adatom": {"r²SCAN+rVV10": 4.15}, "energy per atom over the bulk metal": {"r²SCAN+rVV10": 3.96, "PBEsol": 4.05, "rev-vdW-DF2": 3.8}, "binding per atom, against free atoms": {"r²SCAN+rVV10": 3.62, "PBEsol": 4.33, "rev-vdW-DF2": 3.91, "HSE06+D3(BJ)": 3.12}, "binding against two clusters, of 2 and 2 atoms": {"r²SCAN+rVV10": 4.34, "PBEsol": 5.19, "rev-vdW-DF2": 4.83, "HSE06+D3(BJ)": 3.97}}, "agreement_on_the_sign": {"heaped less flat, for the whole cluster (positive if flat is lower)": "all 4 methods agree", "binding per atom, against lone adatoms": "all 3 methods agree"}, "reacted_over_the_lowest_intact_in_r²SCAN+rVV10_eV": -0.78, "structures_in_r²SCAN+rVV10": {"surface_cell_ang": [[12.86, 0.0], [-2.05, 12.69]], "flat": {"shape": "planar", "raised_atoms": 0, "distances_between_neighbours_ang": [2.25, 2.26, 2.43, 2.46], "each_atom's_nearest_in_the_slab_ang": ["F 3.38", "F 2.31", "O 3.29", "F 3.38"], "heights_over_the_clean_slab's_highest_atom_but_H_ang": [1.83, 0.96, 1.72, 1.54], "largest_move_of_a_slab_atom_but_H_ang": 0.13, "bader_charge_e": 0.08, "atoms'_Hirshfeld_moments_muB": [1.5, 1.3, 1.3, 1.9], "moment_of_the_cell_muB": 6.0, "highest_filled_and_lowest_empty_level_on_the_mesh_from_the_vacuum_eV": [-5.26, -4.4], "binding_within_the_cluster_lifted_off_and_frozen_eV": 12.07, "binding_of_that_frozen_cluster_to_the_slab_eV": 1.01, "distance_to_its_periodic_image_ang": 9.0, "atoms_from_its_middle_ang": ["Ir -1.92 0.14 0.31", "Ir -0.68 1.82 -0.55", "Ir 0.48 -0.22 0.21", "Ir 2.12 -1.74 0.03"], "nearest_slab_atoms_ang": ["F 0.37 3.29 -1.99", "Si 0.33 2.65 -3.47", "O 0.09 -1.04 -2.95", "F -1.43 -2.64 -1.55", "F 4.15 0.09 -1.97"]}, "heaped": {"shape": "planar", "raised_atoms": 2, "distances_between_neighbours_ang": [2.28, 2.32, 2.32, 2.4, 3.27, 3.31], "each_atom's_nearest_in_the_slab_ang": ["O 2.43, F 2.44", "F 3.67", "O 2.09, Si 2.28", "Si 4.10"], "heights_over_the_clean_slab's_highest_atom_but_H_ang": [0.52, 2.72, 0.6, 2.81], "largest_move_of_a_slab_atom_but_H_ang": 1.44, "bader_charge_e": 0.05, "atoms'_Hirshfeld_moments_muB": [0.7, 1.5, 0.3, 1.5], "moment_of_the_cell_muB": 4.0, "highest_filled_and_lowest_empty_level_on_the_mesh_from_the_vacuum_eV": [-5.06, -4.42], "binding_within_the_cluster_lifted_off_and_frozen_eV": 13.47, "binding_of_that_frozen_cluster_to_the_slab_eV": 1.01, "distance_to_its_periodic_image_ang": 10.5, "atoms_from_its_middle_ang": ["Ir -0.96 0.69 -1.14", "Ir -1.24 0.16 1.06", "Ir 1.29 -0.12 -1.06", "Ir 0.91 -0.72 1.15"], "nearest_slab_atoms_ang": ["O 1.86 0.07 -3.06", "Si 0.41 -1.15 -2.90", "O -0.72 -0.02 -3.46", "F -3.13 1.63 -1.72", "F -0.57 -2.32 -2.33", "Si -3.09 2.29 -3.18", "O -1.84 3.29 -3.10"]}, "reacted": {"shape": "planar", "distances_between_neighbours_ang": [2.27, 2.29, 2.34, 2.36, 3.27, 3.28], "each_atom's_nearest_in_the_slab_ang": ["F 1.91", "F 2.29", "F 3.30", "Si 3.33"], "heights_over_the_clean_slab's_highest_atom_but_H_ang": [0.34, 0.73, 1.42, 1.05], "slab_bonds_parted": {"F–Si": 1}, "largest_move_of_a_slab_atom_but_H_ang": 2.18, "bader_charge_e": 0.03, "atoms'_Hirshfeld_moments_muB": [-0.2, -0.1, 1.3, 0.9], "moment_of_the_cell_muB": 2.0, "highest_filled_and_lowest_empty_level_on_the_mesh_from_the_vacuum_eV": [-5.43, -4.94], "distance_to_its_periodic_image_ang": 10.0, "atoms_from_its_middle_ang": ["Ir -0.72 1.40 -0.55", "Ir 1.49 0.65 -0.16", "Ir 0.69 -1.35 0.54", "Ir -1.47 -0.70 0.16"], "nearest_slab_atoms_ang": ["F -1.74 3.01 -0.70", "Si -0.54 0.74 -2.70", "F 3.16 2.06 -0.84", "O -2.00 0.36 -3.35", "O 0.10 1.89 -3.67", "O 0.38 -0.58 -2.98", "F 3.35 -1.92 -1.33"]}}, "states_in_HSE06+D3(BJ)": {"flat": {"moment_of_the_cell_muB": 6.0, "highest_filled_and_lowest_empty_level_on_the_mesh_from_the_vacuum_eV": [-5.64, -3.84]}, "heaped": {"moment_of_the_cell_muB": 4.0, "highest_filled_and_lowest_empty_level_on_the_mesh_from_the_vacuum_eV": [-5.39, -3.85]}, "clean slab": {"band_edges_from_the_vacuum_on_a_2x2_mesh_through_Gamma_eV": [-10.29, -2.06]}, "D3's_part_of_heaped_less_flat_which_can_jump_with_coordination_eV": 0.07}, "lone_adatom": {"binding_against_the_free_atom_eV": {"r²SCAN+rVV10": 0.87, "PBEsol": 1.5, "HSE06+D3(BJ)": 0.57}, "in_r²SCAN+rVV10": {"each_atom's_nearest_in_the_slab_ang": ["O 2.02, F 2.18"], "heights_over_the_clean_slab's_highest_atom_but_H_ang": [-0.81], "largest_move_of_a_slab_atom_but_H_ang": 0.78, "bader_charge_e": 0.0, "atoms'_Hirshfeld_moments_muB": [1.0], "moment_of_the_cell_muB": 1.0, "highest_filled_and_lowest_empty_level_on_the_mesh_from_the_vacuum_eV": [-6.22, -4.78]}}, "free_atom's_unpaired_electrons": {"r²SCAN+rVV10": 3.0, "PBEsol": 3.0, "rev-vdW-DF2": 3.0, "HSE06+D3(BJ)": 3.0}, "bulk_metal_cohesive_energy_eV": {"r²SCAN+rVV10": 7.58, "PBEsol": 8.38, "rev-vdW-DF2": 7.71}, "clean_slab_in_r²SCAN+rVV10": {"band_edges_from_the_vacuum_on_a_2x2_mesh_through_Gamma_eV": [-9.39, -2.32]}, "other_runs": "Those of the lone adatom, the clean slab and the other references are in this pair's record of two atoms, and each smaller cluster's in its own.", "notes_on_the_results": {"doubts": ["The lone adatom lies 0.8 Å below the slab's highest atom but H, and so in the surface or a hollow of it.", "With 1, 2, 3 and 4 Ir a reacted structure lies lower in r²SCAN+rVV10, so the intact ones that the energies use are only metastable."]}, "run_times": ["relaxations with a learned potential, and not DFT, 5 runs (108 atoms): 1 to 21 s each on one shared H100.", "search for a cluster's structures on the learned potential PET-MAD-S v1.6.0 (108 atoms): 612 s on 8 vCPUs (AMD EPYC).", "search for a cluster's structures on the learned potential PET-OMat-S v1.0.0 (108 atoms): 815 s on 8 vCPUs (AMD EPYC).", "r²SCAN+rVV10 points of a first look at a cluster, in the DFT code, 13 runs (108 atoms): 171 to 574 s each on 8 vCPUs (AMD EPYC, Intel Xeon).", "r²SCAN+rVV10 points of a first look at a cluster (first steps chosen on PET-OMat-S v1.0.0, corrected to them), in the DFT code, 7 runs (108 atoms): 158 to 968 s each on 8 vCPUs (AMD EPYC, Intel Xeon).", "r²SCAN+rVV10 points of a first look at a cluster (first steps chosen on PET-MAD-S v1.6.0, corrected to them), in the DFT code, 8 runs (108 atoms): 164 to 1,109 s each on 8 vCPUs (AMD EPYC, Intel Xeon).", "r²SCAN+rVV10 points that relax a cluster, in the DFT code, 6 runs (108 atoms): 143 to 679 s each on 8 vCPUs (AMD EPYC, Intel Xeon).", "r²SCAN+rVV10 points that relax a cluster (first steps chosen on PET-OMat-S v1.0.0, corrected to them), in the DFT code, 2 runs (108 atoms): 646 to 1,596 s each on 8 vCPUs (Intel Xeon).", "r²SCAN+rVV10 points that relax a cluster, with the search for lower states, in the DFT code, 3 runs (108 atoms): 772 to 2,036 s each on 16 vCPUs (AMD EPYC).", "search for a cluster's structures at the lone adatom's depth, on the learned potential PET-MAD-S v1.6.0, 3 runs (108 atoms): 183 to 237 s each on 16 vCPUs (AMD EPYC, Intel Xeon).", "search for a cluster's structures at the lone adatom's depth, on the learned potential PET-OMat-S v1.0.0, 3 runs (108 atoms): 103 to 273 s each on 16 vCPUs (AMD EPYC, Intel Xeon).", "r²SCAN+rVV10 points of a first look at a cluster (first steps chosen on PET-MAD-S v1.6.0, corrected to them), in the DFT code, 5 runs (108 atoms): 25 to 39 s each on one H100.", "r²SCAN+rVV10 points of a first look at a cluster (first steps chosen on PET-OMat-S v1.0.0, corrected to them), in the DFT code, 6 runs (108 atoms): 24 to 43 s each on one H100.", "r²SCAN+rVV10 points that relax a cluster (first steps chosen on PET-MAD-S v1.6.0, corrected to them), in the DFT code (108 atoms): 90 s on one H100.", "r²SCAN+rVV10 points that relax a cluster (first steps chosen on PET-OMat-S v1.0.0, corrected to them), in the DFT code (108 atoms): 56 s on one H100.", "PBEsol points that relax a cluster, with the search for lower states, in the DFT code, 2 runs (108 atoms): 522 to 667 s each on 16 vCPUs (AMD EPYC).", "rev-vdW-DF2 points that relax a cluster, with the search for lower states, in the DFT code, 2 runs (108 atoms): 736 to 1,258 s each on 16 vCPUs (Intel Xeon).", "HSE06+D3(BJ) single point of a cluster on its slab, with the search for lower states, in the DFT code, 2 runs (108 atoms): 124 to 230 s each on one H200.", "r²SCAN+rVV10 single points of a cluster lifted off its slab, with the search for lower states, in the DFT code, 2 runs (4 atoms): 207 to 461 s each on 8 vCPUs (AMD EPYC, Intel Xeon)."]}